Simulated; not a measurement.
{"material": "I4/mmm NbPd₃(112) on Cmc2₁ Gd₃GaO₆(110)", "family": "metals on semiconductors and insulators", "design": {"substrate": "Gd3GaO6", "film": "NbPd3", "fit": 1}, "method": "One abrupt interface between two stoichiometric slabs in vacuum, at 0 K, with the film strained to the substrate. Indices are on the axes of each space group's standard setting. Each crystal was relaxed beforehand in r²SCAN+rVV10 in VASP. The learned potential PET-MAD ranked its faces and endings, and with D3 chose the arrangement, and but for magnetic metals and some other magnets set the film's thinning and inner displacements and each slab's far face, which DFT holds as they are. r²SCAN+rVV10 in our DFT code (PAW, 480 eV, dipole correction) relaxed up to 6 Å on each side of the interface, and the same atoms of each slab alone, for up to three pairs of endings. The values are those of the pair with the highest work of separation less the cost of its two cuts, which is the potential's less what the bare slabs gain in DFT. Band edges are those of the unstrained bulk crystals in HSE06, plus any spin–orbit shift from r²SCAN in VASP, lined up by the atoms' potentials in each slab's middle, and followed to the interface along any field there.", "check_against_measurements": {"summary": "The barriers were compared with published measurements on 249 pairs, whatever face was measured and with a pair's two barriers related by its measured gap, and were 0.45 eV off for electrons and 0.53 for holes (root mean square), with the largest misses on wide gaps. Their differences between two substrates under one metal beat predicting none, though for electrons only narrowly without the gaps of over 5 eV, but those between two metals on one substrate didn't: they were 0.44 eV off against 0.38, though 70% of those measured at 0.2 eV or more had the right sign. The works were compared with those of 62 pairs, mostly from liquid drops on ceramics or glass and then raised by 28% (the median by which the solid metals' calculated surface energies exceed their liquids' measured surface tensions), and were 0.76 J/m² too high on average, most of all on nitrides, SiC and diamond, and their differences were worse than predicting none (1.04 against 0.54 J/m²). The dipole is unchecked. Where two metals' barriers were calculated to differ by 0.65 eV or more, the measured difference was typically a third of that, so a ranking of metals is the calculation's, and may not hold in real contacts. The 25 electron barriers that were calculated at 0.6 eV or less, with 1.5 eV or more for holes, were 0.5 eV too low on average. About a fifth of the library was added after this comparison: most of its magnets, ordered alloys and semimetals, every crystal of over 24 atoms, and those with Pr, Nd or a noble gas. Eleven electron barriers with those metals, seven of them Cr's, were then 0.77 eV off, or 0.43 without Cr on BN, which was 2.2 eV too low. Three more were stopped unfinished.", "properties": {"electron barrier": {"bar": "missed, with an error in a change of substrate of 0.63 eV, against a bar of 0.40 and 1.31 for predicting no change", "least_change_taken_as_resolved": "0.65 eV"}, "hole barrier": {"bar": "missed, with an error in a change of substrate of 0.80 eV, against a bar of 0.40 and 1.71 for predicting no change", "least_change_taken_as_resolved": "0.8 eV"}}, "failed": {"a barrier's change between two metals on one substrate": "an error of 0.44 eV, against a bar of 0.40 and 0.38 for predicting no change", "work of separation": "an error in a change of 1.04 J/m², against a bar of 0.45 and 0.54 for predicting no change"}}, "known_limit": "Against measurements of liquid metals on crystals with a gap, this method's works of separation did worse than predicting no change. They are those of ideal, clean faces, and can be many times the measured ones, above all on diamond, SiC and nitrides. Where our DFT code holds a lanthanide's 4f shell in the core, it uses pslibrary's PAW files with an added f projector. That projector was set by agreement with VASP, so a repeat in VASP isn't wholly independent.", "warnings": ["The 4f electrons of Gd are held in the core, as for a trivalent atom, by pslibrary's PAW files with an added f projector that was set by agreement with VASP.", "Nothing tests how far the two crystals would react in time, or whether this interface could be grown. Other faces, endings or oxygen contents can give very different values."], "caution": "Some of these results are doubtful; see the notes after them.", "substrate": {"formula": "Gd3GaO6", "space_group": "Cmc2_1", "lattice_lengths_A": [8.907, 11.164, 5.448], "face": "(110)", "cells_in_the_ending": 1, "outer_planes_before_relaxing": "O, GdO at 0.4 Å, GaO at 1.2 Å, GdO at 1.9 Å", "on_the_relaxed_bare_face": "each element's outermost atom lies at a depth of 0.0 Å for O, 0.2 Å for Gd and 0.7 Å for Ga", "hse06_gap_eV": 5.33, "r2scan_rvv10_gap_without_spin_orbit_coupling_eV": 4.24, "spin_orbit_coupling_included": true, "bare_ionisation_energy_eV": 6.17, "bare_electron_affinity_eV": 0.85}, "film": {"formula": "NbPd3", "space_group": "I4/mmm", "lattice_lengths_A": [3.896, 3.896, 7.995], "face": "(112)", "cells_in_the_ending": 1, "outer_planes_before_relaxing": "NbPd₃, NbPd₃ at 2.3 Å", "on_the_relaxed_bare_face": "each element's outermost atom lies at a depth of 0.0 Å for Pd and 0.2 Å for Nb", "note": "The lattice lengths are the unstrained crystal's, and the bare levels the strained film's.", "bare_work_function_eV": 4.96}, "fit": "3 cells of NbPd₃(112) on 2 of Gd₃GaO₆(110), with [1-10] along [001], in 77.8 Å² and 192 atoms; the film is strained by −1.1% and −1.9% in the plane and +1.3% along its normal", "values": {"electron_barrier_eV": 2.0, "hole_barrier_eV": 3.33, "work_of_separation_J_per_m2": 1.77, "shortest_distance_across_A": 1.85, "interface_dipole_eV": 2.12}, "standard_errors": {}, "definitions": {"electron_barrier_eV": "The substrate's conduction edge less the Fermi level.", "hole_barrier_eV": "The Fermi level less the substrate's valence edge.", "work_of_separation_J_per_m2": "The energy to part the interface into two relaxed slabs, with the film still strained.", "shortest_distance_across_A": "The shortest distance between an atom of the substrate and one of the film.", "interface_dipole_eV": "How far joining raises the film's levels against the substrate's, from where a common vacuum level puts them."}, "search": ["the learned potential PET-MAD, with D3's dispersion, relaxed 32 placings, and has a work of separation of 1.85 J/m² for this one", "Gd₃GaO₆ ends, before relaxing and in one cell of its face, in O, GdO at 0.4 Å, GaO at 1.2 Å, GdO at 1.9 Å", "NbPd₃ ends, before relaxing and in one cell of its face, in NbPd₃, NbPd₃ at 2.3 Å", "the potential has no spin, and was given Y in place of Gd"], "other_endings": [], "bonding": "shortest distance across 1.85 Å (Nb–O, the film's atom first); contacts within 1.17 times their covalent radii and 0.7 Å of both atoms' shortest: Nb–O 5.1 per nm² at 1.85–2.27 Å, Pd–Ga 1.3 per nm² at 2.45 Å, Pd–Gd 5.1 per nm² at 2.79–3.01 Å", "structure": {"cell_A": [[5.448, 0.0, 0.0], [0.0, 14.281, 0.0], [0.0, 0.0, 48.0]], "symbols": "O Gd O Ga O Gd O O Gd O O Gd O O Gd O Ga O Gd O O Gd O Ga O Gd O O Gd O O Gd O O Gd O Ga O Gd O O Gd O Ga O Gd O O Gd O O Gd O O Gd O Ga O Gd O O Gd O Ga O Gd O O Gd O O Gd O O Gd O Ga O Gd O O Gd O Ga O Gd O O Gd O O Gd O O Gd O Ga O Gd O O Gd O Ga O Gd O O Gd O O Gd O O Gd O Ga O Gd O Nb Pd Pd Pd Nb Pd Pd Pd Nb Pd Pd Pd Nb Pd Pd Pd Nb Pd Pd Pd Nb Pd Pd Pd Nb Pd Pd Pd Nb Pd Pd Pd Nb Pd Pd Pd Nb Pd Pd Pd Nb Pd Pd Pd Nb Pd Pd Pd Nb Pd Pd Pd Nb Pd Pd Pd Nb Pd Pd Pd Nb Pd Pd Pd Nb Pd Pd Pd Nb Pd Pd Pd", "substrate_atoms": 120, "positions_from_the_learned_potential_A": [[1.18, 6.86, 7.29], [0.46, 4.82, 7.57], [1.3, 2.86, 7.54], [0.49, 1.28, 8.02], [4.15, 1.4, 8.34], [2.95, 6.75, 8.92], [4.21, 4.8, 8.81], [1.55, 5.0, 9.38], [2.77, 3.04, 9.45], [1.46, 1.11, 9.69], [4.15, 6.88, 10.8], [0.01, 4.86, 10.98], [4.22, 2.96, 11.18], [1.49, 3.22, 11.47], [0.26, 1.37, 11.58], [1.31, 6.47, 12.19], [3.14, 6.65, 12.33], [4.1, 5.17, 12.94], [2.97, 3.18, 13.06], [3.89, 0.85, 13.4], [1.17, 1.53, 13.94], [0.24, 6.34, 14.28], [1.37, 4.36, 14.4], [0.41, 2.87, 15.01], [4.04, 3.08, 15.18], [2.97, 1.04, 15.75], [4.21, 6.31, 15.93], [1.48, 6.58, 16.14], [2.72, 4.66, 16.43], [1.37, 2.61, 16.59], [4.1, 1.36, 17.71], [5.44, 6.45, 17.87], [4.21, 4.53, 18.16], [1.48, 4.8, 18.37], [0.24, 2.93, 18.55], [1.32, 0.89, 19.12], [3.14, 1.1, 19.29], [4.1, 6.75, 19.9], [2.97, 4.77, 20.02], [3.89, 2.44, 20.36], [1.17, 3.12, 20.9], [0.24, 0.79, 21.24], [1.37, 5.94, 21.36], [0.4, 4.45, 21.92], [4.02, 4.59, 22.21], [2.94, 2.63, 22.91], [4.24, 0.84, 22.94], [1.48, 1.01, 23.14], [2.72, 6.25, 23.32], [1.36, 4.24, 23.51], [4.0, 2.79, 25.14], [0.06, 0.87, 24.91], [4.23, 6.17, 24.95], [1.51, 6.38, 25.36], [0.21, 4.44, 25.4], [1.28, 2.52, 25.91], [2.9, 2.65, 26.75], [4.8, 0.26, 27.18], [3.1, 6.56, 26.8], [4.8, 5.2, 27.36], [1.18, 14.0, 7.29], [0.46, 11.96, 7.57], [1.3, 10.0, 7.54], [0.49, 8.42, 8.02], [4.15, 8.54, 8.34], [2.95, 13.89, 8.92], [4.21, 11.94, 8.81], [1.55, 12.14, 9.38], [2.77, 10.18, 9.45], [1.46, 8.25, 9.69], [4.15, 14.02, 10.8], [0.01, 12.0, 10.98], [4.22, 10.1, 11.18], [1.49, 10.36, 11.47], [0.26, 8.51, 11.58], [1.31, 13.61, 12.19], [3.14, 13.79, 12.33], [4.1, 12.31, 12.94], [2.97, 10.32, 13.06], [3.89, 8.0, 13.4], [1.17, 8.67, 13.94], [0.24, 13.48, 14.28], [1.37, 11.5, 14.4], [0.41, 10.01, 15.01], [4.04, 10.22, 15.18], [2.97, 8.18, 15.75], [4.21, 13.45, 15.93], [1.48, 13.72, 16.14], [2.72, 11.8, 16.43], [1.37, 9.75, 16.59], [4.1, 8.5, 17.71], [5.44, 13.59, 17.87], [4.21, 11.67, 18.16], [1.48, 11.94, 18.37], [0.24, 10.07, 18.55], [1.32, 8.03, 19.12], [3.14, 8.24, 19.29], [4.1, 13.89, 19.9], [2.97, 11.91, 20.02], [3.89, 9.58, 20.36], [1.17, 10.26, 20.9], [0.24, 7.93, 21.24], [1.37, 13.08, 21.36], [0.4, 11.61, 21.91], [4.04, 11.8, 22.09], [2.97, 9.74, 22.59], [4.21, 7.88, 22.81], [1.5, 8.17, 23.08], [2.74, 13.41, 23.29], [1.44, 11.33, 23.44], [4.14, 10.02, 24.5], [0.06, 8.04, 24.74], [4.22, 13.18, 24.92], [1.51, 13.42, 25.31], [0.23, 11.56, 25.25], [1.35, 9.68, 25.89], [3.11, 9.84, 26.04], [4.22, 8.5, 26.79], [3.05, 13.19, 26.76], [4.1, 11.12, 27.03], [2.1, 6.78, 40.47], [4.83, 6.75, 40.71], [0.74, 9.11, 40.64], [3.47, 9.11, 40.64], [4.83, 8.28, 38.44], [2.1, 8.32, 38.35], [3.47, 5.92, 38.34], [0.74, 5.92, 38.34], [2.1, 5.08, 36.06], [4.83, 5.08, 36.07], [0.74, 7.46, 36.07], [3.46, 7.46, 36.07], [4.83, 6.61, 33.78], [2.1, 6.59, 33.81], [3.47, 8.98, 33.81], [0.74, 9.0, 33.82], [2.06, 8.15, 31.57], [4.85, 8.13, 31.56], [0.75, 5.73, 31.51], [3.48, 5.73, 31.55], [4.86, 4.89, 29.18], [2.12, 4.99, 29.22], [3.43, 7.45, 29.45], [0.71, 7.37, 29.28], [2.1, 11.54, 40.47], [4.83, 11.51, 40.71], [0.74, 13.87, 40.64], [3.47, 13.87, 40.64], [4.83, 13.04, 38.44], [2.1, 13.08, 38.35], [3.47, 10.68, 38.34], [0.74, 10.68, 38.34], [2.1, 9.84, 36.06], [4.83, 9.84, 36.07], [0.74, 12.22, 36.07], [3.46, 12.22, 36.07], [4.82, 11.36, 33.76], [2.1, 11.35, 33.77], [3.47, 13.73, 33.77], [0.74, 13.74, 33.78], [2.11, 12.87, 31.45], [4.84, 12.9, 31.47], [0.73, 10.52, 31.5], [3.46, 10.47, 31.5], [4.71, 9.63, 28.54], [1.98, 9.69, 29.18], [3.47, 12.03, 29.32], [0.74, 12.09, 29.19], [2.1, 2.02, 40.47], [4.83, 1.99, 40.71], [0.74, 4.35, 40.64], [3.47, 4.35, 40.64], [4.83, 3.52, 38.44], [2.1, 3.56, 38.35], [3.47, 1.16, 38.34], [0.74, 1.16, 38.34], [2.1, 0.32, 36.06], [4.83, 0.32, 36.07], [0.74, 2.7, 36.07], [3.46, 2.7, 36.07], [4.83, 1.83, 33.79], [2.11, 1.83, 33.79], [3.47, 4.2, 33.79], [0.74, 4.21, 33.78], [2.1, 3.37, 31.48], [4.83, 3.34, 31.46], [0.76, 1.0, 31.52], [3.49, 1.0, 31.5], [4.94, 0.24, 29.02], [2.14, 0.16, 29.26], [3.52, 2.56, 29.12], [0.82, 2.6, 29.2]], "relaxed_positions_A": [[1.18, 6.86, 7.29], [0.46, 4.82, 7.57], [1.3, 2.86, 7.54], [0.49, 1.28, 8.02], [4.15, 1.4, 8.34], [2.95, 6.75, 8.92], [4.21, 4.8, 8.81], [1.55, 5.0, 9.38], [2.77, 3.04, 9.45], [1.46, 1.11, 9.69], [4.15, 6.88, 10.8], [0.01, 4.86, 10.98], [4.22, 2.96, 11.18], [1.49, 3.22, 11.47], [0.26, 1.37, 11.58], [1.31, 6.47, 12.19], [3.14, 6.65, 12.33], [4.1, 5.17, 12.94], [2.97, 3.18, 13.06], [3.89, 0.85, 13.4], [1.17, 1.53, 13.94], [0.24, 6.34, 14.28], [1.37, 4.36, 14.4], [0.41, 2.87, 15.01], [4.04, 3.08, 15.18], [2.97, 1.04, 15.75], [4.21, 6.31, 15.93], [1.48, 6.58, 16.14], [2.72, 4.66, 16.43], [1.37, 2.61, 16.59], [4.1, 1.36, 17.71], [5.44, 6.45, 17.87], [4.21, 4.53, 18.16], [1.48, 4.8, 18.37], [0.24, 2.93, 18.55], [1.32, 0.89, 19.12], [3.14, 1.1, 19.29], [4.1, 6.75, 19.9], [2.97, 4.77, 20.02], [3.89, 2.44, 20.36], [1.17, 3.12, 20.9], [0.24, 0.79, 21.24], [1.37, 5.94, 21.36], [0.41, 4.45, 21.94], [4.04, 4.61, 22.21], [2.95, 2.64, 23.0], [4.25, 0.83, 22.98], [1.48, 1.0, 23.15], [2.71, 6.24, 23.37], [1.33, 4.23, 23.54], [3.99, 2.79, 25.18], [0.06, 0.87, 24.97], [4.21, 6.16, 25.03], [1.5, 6.36, 25.39], [0.2, 4.43, 25.5], [1.33, 2.51, 25.94], [2.91, 2.63, 26.85], [4.84, 0.27, 27.27], [3.06, 6.6, 26.89], [4.87, 5.33, 27.47], [1.18, 14.0, 7.29], [0.46, 11.96, 7.57], [1.3, 10.0, 7.54], [0.49, 8.42, 8.02], [4.15, 8.54, 8.34], [2.95, 13.89, 8.92], [4.21, 11.94, 8.81], [1.55, 12.14, 9.38], [2.77, 10.18, 9.45], [1.46, 8.25, 9.69], [4.15, 14.02, 10.8], [0.01, 12.0, 10.98], [4.22, 10.1, 11.18], [1.49, 10.36, 11.47], [0.26, 8.51, 11.58], [1.31, 13.61, 12.19], [3.14, 13.79, 12.33], [4.1, 12.31, 12.94], [2.97, 10.32, 13.06], [3.89, 8.0, 13.4], [1.17, 8.67, 13.94], [0.24, 13.48, 14.28], [1.37, 11.5, 14.4], [0.41, 10.01, 15.01], [4.04, 10.22, 15.18], [2.97, 8.18, 15.75], [4.21, 13.45, 15.93], [1.48, 13.72, 16.14], [2.72, 11.8, 16.43], [1.37, 9.75, 16.59], [4.1, 8.5, 17.71], [5.44, 13.59, 17.87], [4.21, 11.67, 18.16], [1.48, 11.94, 18.37], [0.24, 10.07, 18.55], [1.32, 8.03, 19.12], [3.14, 8.24, 19.29], [4.1, 13.89, 19.9], [2.97, 11.91, 20.02], [3.89, 9.58, 20.36], [1.17, 10.26, 20.9], [0.24, 7.93, 21.24], [1.37, 13.08, 21.36], [0.42, 11.6, 21.94], [4.06, 11.81, 22.12], [2.99, 9.75, 22.66], [4.22, 7.88, 22.86], [1.5, 8.16, 23.09], [2.75, 13.4, 23.35], [1.42, 11.33, 23.47], [4.16, 10.03, 24.6], [0.06, 8.04, 24.81], [4.26, 13.16, 25.0], [1.55, 13.42, 25.36], [0.29, 11.53, 25.38], [1.46, 9.62, 25.9], [3.2, 9.81, 26.19], [4.29, 8.49, 26.95], [3.09, 13.18, 26.87], [4.17, 11.11, 27.19], [2.12, 6.81, 40.56], [4.84, 6.78, 40.8], [0.75, 9.14, 40.73], [3.48, 9.13, 40.73], [4.84, 8.31, 38.53], [2.11, 8.34, 38.44], [3.48, 5.94, 38.42], [0.75, 5.94, 38.42], [2.12, 5.1, 36.15], [4.84, 5.1, 36.15], [0.76, 7.48, 36.15], [3.48, 7.48, 36.15], [4.84, 6.64, 33.88], [2.11, 6.65, 33.88], [3.48, 9.03, 33.88], [0.75, 9.04, 33.89], [2.07, 8.25, 31.57], [4.87, 8.18, 31.66], [0.76, 5.79, 31.59], [3.49, 5.8, 31.62], [4.89, 4.96, 29.28], [2.15, 5.02, 29.28], [3.45, 7.48, 29.51], [0.73, 7.41, 29.36], [2.12, 11.57, 40.56], [4.84, 11.54, 40.8], [0.75, 13.9, 40.73], [3.48, 13.89, 40.73], [4.84, 13.07, 38.53], [2.11, 13.1, 38.44], [3.48, 10.7, 38.42], [0.75, 10.7, 38.42], [2.12, 9.86, 36.15], [4.84, 9.86, 36.15], [0.76, 12.24, 36.15], [3.48, 12.24, 36.15], [4.84, 11.4, 33.85], [2.12, 11.4, 33.84], [3.48, 13.78, 33.86], [0.75, 13.78, 33.88], [2.11, 12.95, 31.53], [4.86, 12.96, 31.6], [0.73, 10.58, 31.55], [3.48, 10.52, 31.56], [4.74, 9.74, 28.8], [2.0, 9.74, 29.2], [3.47, 12.11, 29.43], [0.75, 12.17, 29.29], [2.12, 2.05, 40.56], [4.84, 2.02, 40.8], [0.75, 4.37, 40.73], [3.48, 4.37, 40.73], [4.84, 3.55, 38.53], [2.11, 3.58, 38.44], [3.48, 1.18, 38.42], [0.75, 1.18, 38.42], [2.12, 0.34, 36.15], [4.84, 0.34, 36.15], [0.76, 2.72, 36.15], [3.48, 2.72, 36.15], [4.83, 1.87, 33.88], [2.13, 1.88, 33.87], [3.48, 4.25, 33.87], [0.75, 4.25, 33.86], [2.13, 3.44, 31.56], [4.84, 3.39, 31.57], [0.77, 1.05, 31.6], [3.5, 1.06, 31.57], [4.96, 0.29, 29.12], [2.16, 0.24, 29.3], [3.54, 2.62, 29.22], [0.82, 2.65, 29.32]], "largest_force_eV_per_A": 0.035}, "notes_on_the_results": {"warnings": ["The joined cell has rearranged, moving an atom of O in Gd₃GaO₆ by 1.6 Å, and another search could end elsewhere.", "The crystals have begun to react or mix, and the values include that. These atoms have lost at least half of their shortest bonds to their own crystal, and are bonded to the other: 1 Ga of Gd₃GaO₆ (from O to Pd) and 2 O of Gd₃GaO₆ (from Ga to Nb)."]}, "run_times": ["structure search with the learned potential PET-MAD and D3 (192 atoms): 383 s on 16 vCPUs (Intel Xeon).", "r²SCAN+rVV10 potentials and edges of a bulk crystal in our DFT code (20 atoms): 8 s on 16 vCPUs (AMD EPYC).", "HSE06 band edges of a bulk crystal in our DFT code (20 atoms): 67 s on 60 vCPUs (AMD EPYC).", "r²SCAN+rVV10 relaxation of a slab in our DFT code, 4 runs (120 to 192 atoms): 1,255 to 7,457 s each on 16 vCPUs (Intel Xeon).", "r²SCAN+rVV10 single point of a slab in our DFT code, 2 runs (120 to 192 atoms): 277 to 6,925 s each on 16 vCPUs (AMD EPYC, Intel Xeon).", "r²SCAN+rVV10 relaxation of a slab in our DFT code (72 atoms): 207 s on 16 vCPUs (Intel Xeon).", "r²SCAN+rVV10 single point of a slab in our DFT code (72 atoms): 75 s on 16 vCPUs (Intel Xeon)."]}